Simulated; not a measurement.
{"material": "R-3c Ga₂O₃(0001) on Pnma ScAlO₃(110)", "family": "junctions of semiconductors and insulators", "design": {"substrate": "ScAlO3", "film": "Ga2O3 R-3c", "fit": 1}, "method": "One abrupt interface between two stoichiometric slabs in vacuum, at 0 K, with the film strained to the substrate. Indices are on the axes of each space group's standard setting. Each crystal was relaxed beforehand in r²SCAN+rVV10 in VASP. The learned potential PET-MAD ranked its faces and endings, and with D3 chose the arrangement, and but for magnetic metals and some other magnets set the film's thinning and inner displacements and each slab's far face, which DFT holds as they are. r²SCAN+rVV10 in our DFT code (PAW, 480 eV, dipole correction) relaxed up to 6 Å on each side of the interface, and the same atoms of each slab alone, for up to three pairs of endings. The values are those of the pair with the highest work of separation less the cost of its two cuts, which is the potential's less what the bare slabs gain in DFT. Band edges are those of the unstrained bulk crystals in HSE06, plus any spin–orbit shift from r²SCAN in VASP, lined up by the atoms' potentials in each slab's middle, and followed to the interface along any field there.", "check_against_measurements": {"summary": "The valence offsets were compared with published measurements on 103 pairs, whatever face was measured, and the conduction offsets on 40, many of them derived from measured gaps. They were 0.91 and 0.93 eV off (root mean square). Half of the valence offsets were within 0.38 eV, but 19 missed by over 1 eV, and the worst by 3.9 eV. Sorted afterwards, those with a face that is said to be made neutral by a partly filled plane, or with a warning of a field, did no better than predicting no change, and those with a gap of over 6 eV were about 1.2 eV off. The work and the dipole are unchecked. About a fifth of the library was added after this comparison: most of its magnets, ordered alloys and semimetals, every crystal of over 24 atoms, and those with Pr, Nd or a noble gas.", "properties": {"valence offset": {"bar": "missed, with a mean error in a change of 0.92 eV, against a bar of 0.35 and 1.76 for predicting no change", "least_change_taken_as_resolved": "0.95 eV"}, "conduction offset": {"bar": "missed, with a mean error in a change of 0.70 eV, against a bar of 0.35 and 1.42 for predicting no change", "least_change_taken_as_resolved": "0.95 eV"}}}, "known_limit": "Our DFT code often warns that a k-mesh, which is shifted off Γ, lacks the crystal's symmetry. For 107 bulk crystals with that warning, the HSE06 gaps were within 0.1 eV of VASP's. Its effect on the slabs is untested.", "warnings": ["Nothing tests how far the two crystals would react in time, or whether this interface could be grown. Other faces, endings or oxygen contents can give very different values."], "caution": "Some of these results are doubtful; see the notes after them.", "substrate": {"formula": "ScAlO3", "space_group": "Pnma", "lattice_lengths_A": [5.224, 7.183, 4.926], "face": "(110)", "cells_in_the_ending": 1, "outer_planes_before_relaxing": "Sc, O₂ at 0.4 Å, O at 0.8 Å, Al₂ at 1.4 Å (the cut goes through a plane of ScO₄, and leaves it partly filled, with O₂)", "on_the_relaxed_bare_face": "each element's outermost atom lies at a depth of 0.0 Å for O, 0.2 Å for Sc and 1.3 Å for Al", "hse06_gap_eV": 6.54, "r2scan_rvv10_gap_without_spin_orbit_coupling_eV": 5.15, "spin_orbit_coupling_included": false, "bare_ionisation_energy_eV": 7.27, "bare_electron_affinity_eV": 0.73}, "film": {"formula": "Ga2O3", "space_group": "R-3c", "lattice_lengths_A": [4.985, 4.985, 13.421], "face": "(0001)", "cells_in_the_ending": 1, "outer_planes_before_relaxing": "Ga, O₃ at 0.8 Å, Ga at 1.6 Å, Ga at 2.2 Å", "on_the_relaxed_bare_face": "each element's outermost atom lies at a depth of 0.0 Å for Ga and 0.1 Å for O", "note": "The lattice lengths are the unstrained crystal's, and the bare levels the strained film's.", "hse06_gap_eV": 4.63, "r2scan_rvv10_gap_without_spin_orbit_coupling_eV": 3.53, "spin_orbit_coupling_included": true, "bare_ionisation_energy_eV": 8.05, "bare_electron_affinity_eV": 3.41}, "fit": "2 cells of Ga₂O₃(0001) on 1 of ScAlO₃(110), with [1-210] along [001], in 43.7 Å² and 170 atoms; the film is strained by +2.9% and −1.2% in the plane and −0.4% along its normal", "values": {"valence_offset_eV": 0.26, "conduction_offset_eV": -1.65, "work_of_separation_J_per_m2": 2.01, "shortest_distance_across_A": 1.89, "interface_dipole_eV": 1.04, "alignment": "straddling (type I), with the lower conduction edge in Ga₂O₃ and the higher valence edge in Ga₂O₃"}, "standard_errors": {}, "definitions": {"valence_offset_eV": "The film's valence edge less the substrate's.", "conduction_offset_eV": "The film's conduction edge less the substrate's.", "work_of_separation_J_per_m2": "The energy to part the interface into two relaxed slabs, with the film still strained.", "shortest_distance_across_A": "The shortest distance between an atom of the substrate and one of the film.", "interface_dipole_eV": "How far joining raises the film's levels against the substrate's, from where a common vacuum level puts them."}, "search": ["the learned potential PET-MAD, with D3's dispersion, relaxed 64 placings of 2 pairs of endings, and has a work of separation of 2.03 J/m² for this one", "ScAlO₃ ends, before relaxing and in one cell of its face, in Sc, O₂ at 0.4 Å, O at 0.8 Å, Al₂ at 1.4 Å (the cut goes through a plane of ScO₄, and leaves it partly filled, with O₂)", "Ga₂O₃ ends, before relaxing and in one cell of its face, in Ga, O₃ at 0.8 Å, Ga at 1.6 Å, Ga at 2.2 Å"], "other_endings": ["in the same DFT with ScAlO₃ ending in O₂, ScO at 0.6 Å, Al₂ at 1.2 Å, ScO at 1.9 Å (the cut goes through a plane of ScO₃, and leaves it partly filled, with O₂), which ranks 0.25 J/m² behind: valence offset −0.09 eV, conduction offset −1.99 eV, dipole −0.50 eV and work of separation 1.78 J/m², with a bare ionisation energy of 8.46 eV for ScAlO₃ and Ga–O nearest across (its joined cell's furthest atom, of O, moved 1.44 Å; less sure, for a rearranged joined cell and the start of a reaction or of mixing)"], "bonding": "shortest distance across 1.89 Å (Ga–O, the film's atom first); contacts within 1.17 times their covalent radii and 0.7 Å of both atoms' shortest: Ga–O 4.6 per nm² at 1.89–1.92 Å, O–Sc 6.9 per nm² at 2.13–2.40 Å", "structure": {"cell_A": [[4.926, 0.0, 0.0], [0.0, 8.882, 0.0], [0.0, 0.0, 50.4]], "symbols": "Sc O O O Al Al O Sc O O O O Sc O Al Al O Sc O O O O Sc O Al Al O Sc O O O O Sc O Al Al O Sc O O O O Sc O Al Al O Sc O O O O Sc O Al Al O Sc O O O O Sc O Al Al O Sc O O O O Sc O Al Al O Sc O O O O Sc O Al Al O O O Sc Ga O O O Ga Ga O O O Ga Ga O O O Ga Ga O O O Ga Ga O O O Ga Ga O O O Ga Ga O O O Ga Ga O O O Ga Ga O O O Ga Ga O O O Ga Ga O O O Ga Ga O O O Ga Ga O O O Ga Ga O O O Ga Ga O O O Ga Ga O O O Ga", "substrate_atoms": 90, "positions_from_the_learned_potential_A": [[2.66, 1.88, 7.02], [2.22, 8.85, 6.84], [4.63, 1.8, 7.18], [3.27, 3.93, 7.45], [4.84, 3.37, 8.18], [2.44, 7.83, 8.21], [1.55, 2.37, 8.67], [0.15, 0.69, 8.91], [0.6, 4.91, 8.81], [3.3, 6.52, 9.01], [0.9, 7.66, 9.08], [3.11, 0.28, 9.3], [2.52, 4.58, 9.23], [4.04, 2.71, 9.68], [2.48, 1.86, 10.26], [4.9, 6.27, 9.98], [0.99, 0.88, 10.76], [2.35, 7.92, 10.97], [1.87, 3.46, 11.02], [3.97, 5.01, 11.12], [1.47, 6.07, 11.2], [4.33, 7.62, 11.36], [4.83, 3.15, 11.55], [3.42, 1.28, 11.74], [4.92, 0.33, 12.27], [2.46, 4.79, 12.21], [1.52, 8.27, 12.82], [0.1, 6.44, 13.01], [0.59, 1.92, 13.13], [3.4, 3.49, 13.29], [0.94, 4.53, 13.33], [3.05, 6.1, 13.49], [2.57, 1.57, 13.6], [3.98, 8.63, 13.8], [2.46, 7.68, 14.37], [0.0, 3.24, 14.37], [0.94, 6.73, 14.93], [2.36, 4.91, 15.13], [1.88, 0.38, 15.24], [3.98, 1.95, 15.4], [1.52, 2.99, 15.44], [4.34, 4.56, 15.6], [4.82, 0.04, 15.72], [3.4, 7.09, 15.91], [0.0, 6.14, 16.48], [2.46, 1.7, 16.48], [1.52, 5.19, 17.05], [0.1, 3.37, 17.24], [0.59, 7.73, 17.35], [3.4, 0.41, 17.51], [0.94, 1.46, 17.56], [3.05, 3.02, 17.72], [2.57, 7.38, 17.83], [3.98, 5.56, 18.02], [2.46, 4.61, 18.59], [0.0, 0.17, 18.59], [0.94, 3.66, 19.16], [2.36, 1.83, 19.35], [1.88, 6.19, 19.46], [3.98, 7.76, 19.62], [1.52, 8.8, 19.67], [4.34, 1.49, 19.83], [4.82, 5.85, 19.94], [3.4, 4.02, 20.13], [0.0, 3.08, 20.7], [2.46, 7.51, 20.73], [1.5, 2.12, 21.25], [0.08, 0.27, 21.43], [0.61, 4.67, 21.57], [3.44, 6.24, 21.72], [0.95, 7.28, 21.83], [3.04, 8.84, 21.95], [2.58, 4.36, 21.97], [3.92, 2.49, 22.21], [2.42, 1.54, 22.77], [0.03, 6.03, 22.94], [0.88, 0.64, 23.31], [2.4, 7.72, 23.67], [1.79, 3.16, 23.7], [4.01, 4.67, 23.71], [1.62, 5.79, 23.97], [4.3, 7.36, 24.14], [4.72, 2.72, 24.08], [3.31, 0.95, 24.37], [0.02, 0.03, 24.8], [2.56, 4.49, 24.68], [1.59, 8.22, 25.56], [0.35, 1.62, 25.7], [3.34, 3.36, 25.78], [2.22, 1.52, 26.25], [4.51, 3.31, 43.56], [2.73, 3.36, 43.44], [0.47, 4.84, 43.45], [0.36, 1.71, 43.46], [2.02, 1.83, 42.58], [2.01, 4.77, 42.22], [1.23, 3.19, 41.24], [3.51, 1.81, 41.21], [1.23, 0.45, 41.22], [4.45, 3.31, 40.37], [2.01, 1.79, 39.81], [0.29, 1.93, 38.98], [2.97, 3.28, 38.98], [0.29, 4.63, 38.99], [2.01, 4.78, 38.17], [4.45, 3.27, 37.57], [3.71, 1.67, 36.76], [3.49, 4.76, 36.76], [1.25, 3.41, 36.75], [1.99, 1.82, 35.94], [2.01, 4.75, 35.35], [2.75, 0.45, 34.52], [0.51, 1.8, 34.53], [2.75, 3.15, 34.54], [4.47, 3.3, 33.71], [1.99, 1.79, 33.12], [3.71, 4.62, 32.31], [1.04, 3.28, 32.31], [3.72, 1.93, 32.31], [1.99, 4.78, 31.48], [4.48, 3.27, 30.91], [2.76, 3.35, 30.07], [0.52, 4.73, 30.06], [0.31, 1.66, 30.09], [2.04, 1.75, 29.3], [1.99, 4.7, 28.71], [1.29, 3.16, 27.72], [3.54, 1.73, 27.92], [1.32, 0.42, 27.94], [4.42, 3.29, 27.36], [2.04, 7.75, 43.56], [0.27, 7.81, 43.44], [2.93, 0.4, 43.45], [2.82, 6.15, 43.46], [4.48, 6.27, 42.58], [4.47, 0.33, 42.22], [3.69, 7.64, 41.24], [1.05, 6.26, 41.21], [3.69, 4.89, 41.22], [1.99, 7.75, 40.37], [4.47, 6.23, 39.81], [2.75, 6.38, 38.98], [0.51, 7.72, 38.98], [2.75, 0.19, 38.99], [4.47, 0.34, 38.17], [1.99, 7.71, 37.57], [1.25, 6.11, 36.76], [1.03, 0.32, 36.76], [3.71, 7.86, 36.75], [4.45, 6.26, 35.94], [4.47, 0.31, 35.35], [0.29, 4.9, 34.52], [2.97, 6.24, 34.53], [0.29, 7.59, 34.54], [2.01, 7.74, 33.71], [4.45, 6.23, 33.12], [1.24, 0.18, 32.31], [3.49, 7.71, 32.32], [1.25, 6.37, 32.3], [4.44, 0.32, 31.53], [2.01, 7.66, 30.88], [0.3, 7.8, 30.02], [2.99, 0.29, 30.13], [2.79, 6.11, 30.07], [4.46, 6.24, 29.03], [4.49, 0.26, 28.74], [3.75, 7.71, 27.73], [1.1, 6.12, 27.81], [3.68, 4.86, 27.92], [1.95, 7.62, 27.32]], "relaxed_positions_A": [[2.66, 1.88, 7.02], [2.22, 8.85, 6.84], [4.63, 1.8, 7.18], [3.27, 3.93, 7.45], [4.84, 3.37, 8.18], [2.44, 7.83, 8.21], [1.55, 2.37, 8.67], [0.15, 0.69, 8.91], [0.6, 4.91, 8.81], [3.3, 6.52, 9.01], [0.9, 7.66, 9.08], [3.11, 0.28, 9.3], [2.52, 4.58, 9.23], [4.04, 2.71, 9.68], [2.48, 1.86, 10.26], [4.9, 6.27, 9.98], [0.99, 0.88, 10.76], [2.35, 7.92, 10.97], [1.87, 3.46, 11.02], [3.97, 5.01, 11.12], [1.47, 6.07, 11.2], [4.33, 7.62, 11.36], [4.83, 3.15, 11.55], [3.42, 1.28, 11.74], [4.92, 0.33, 12.27], [2.46, 4.79, 12.21], [1.52, 8.27, 12.82], [0.1, 6.44, 13.01], [0.59, 1.92, 13.13], [3.4, 3.49, 13.29], [0.94, 4.53, 13.33], [3.05, 6.1, 13.49], [2.57, 1.57, 13.6], [3.98, 8.63, 13.8], [2.46, 7.68, 14.37], [0.0, 3.24, 14.37], [0.94, 6.73, 14.93], [2.36, 4.91, 15.13], [1.88, 0.38, 15.24], [3.98, 1.95, 15.4], [1.52, 2.99, 15.44], [4.34, 4.56, 15.6], [4.82, 0.04, 15.72], [3.4, 7.09, 15.91], [0.0, 6.14, 16.48], [2.46, 1.7, 16.48], [1.52, 5.19, 17.05], [0.1, 3.37, 17.24], [0.59, 7.73, 17.35], [3.4, 0.41, 17.51], [0.94, 1.46, 17.56], [3.05, 3.02, 17.72], [2.57, 7.38, 17.83], [3.98, 5.56, 18.02], [2.46, 4.61, 18.59], [0.0, 0.17, 18.59], [0.94, 3.66, 19.16], [2.36, 1.83, 19.35], [1.88, 6.19, 19.46], [3.98, 7.76, 19.62], [1.52, 8.8, 19.67], [4.34, 1.49, 19.83], [4.82, 5.85, 19.94], [3.4, 4.02, 20.13], [0.0, 3.08, 20.7], [2.46, 7.51, 20.73], [1.5, 2.12, 21.25], [0.08, 0.26, 21.43], [0.61, 4.67, 21.57], [3.44, 6.24, 21.72], [0.96, 7.27, 21.83], [3.04, 8.84, 21.95], [2.58, 4.36, 21.97], [3.92, 2.48, 22.21], [2.42, 1.54, 22.77], [0.03, 6.03, 22.94], [0.89, 0.63, 23.32], [2.41, 7.71, 23.67], [1.8, 3.16, 23.7], [4.02, 4.66, 23.72], [1.63, 5.78, 23.97], [4.31, 7.36, 24.13], [4.72, 2.72, 24.09], [3.31, 0.95, 24.37], [0.02, 0.03, 24.81], [2.57, 4.48, 24.69], [1.59, 8.21, 25.57], [0.36, 1.62, 25.7], [3.34, 3.35, 25.78], [2.22, 1.52, 26.26], [4.5, 3.3, 43.56], [2.73, 3.36, 43.44], [0.46, 4.84, 43.44], [0.35, 1.71, 43.45], [2.01, 1.83, 42.57], [2.0, 4.77, 42.22], [1.22, 3.19, 41.24], [3.51, 1.81, 41.21], [1.22, 0.45, 41.22], [4.45, 3.31, 40.37], [2.0, 1.79, 39.8], [0.28, 1.93, 38.97], [2.96, 3.28, 38.98], [0.28, 4.63, 38.99], [2.0, 4.77, 38.16], [4.45, 3.26, 37.57], [3.7, 1.67, 36.76], [3.49, 4.76, 36.75], [1.24, 3.41, 36.75], [1.98, 1.81, 35.94], [2.0, 4.74, 35.34], [2.75, 0.45, 34.52], [0.5, 1.8, 34.53], [2.75, 3.15, 34.53], [4.47, 3.29, 33.71], [1.98, 1.78, 33.12], [3.7, 4.62, 32.3], [1.03, 3.28, 32.31], [3.71, 1.93, 32.31], [1.98, 4.78, 31.49], [4.48, 3.27, 30.9], [2.75, 3.35, 30.08], [0.51, 4.73, 30.06], [0.3, 1.66, 30.1], [2.03, 1.75, 29.3], [1.98, 4.7, 28.71], [1.28, 3.16, 27.73], [3.53, 1.73, 27.93], [1.31, 0.42, 27.95], [4.41, 3.29, 27.37], [2.04, 7.74, 43.56], [0.27, 7.8, 43.44], [2.93, 0.4, 43.44], [2.82, 6.15, 43.45], [4.48, 6.27, 42.57], [4.47, 0.33, 42.22], [3.69, 7.63, 41.24], [1.04, 6.25, 41.21], [3.68, 4.89, 41.22], [1.98, 7.75, 40.37], [4.47, 6.23, 39.8], [2.75, 6.37, 38.97], [0.5, 7.72, 38.98], [2.75, 0.19, 38.99], [4.47, 0.33, 38.16], [1.98, 7.71, 37.57], [1.24, 6.11, 36.76], [1.02, 0.32, 36.75], [3.7, 7.85, 36.75], [4.45, 6.25, 35.94], [4.47, 0.3, 35.34], [0.28, 4.89, 34.52], [2.96, 6.24, 34.53], [0.28, 7.59, 34.53], [2.0, 7.73, 33.71], [4.45, 6.23, 33.12], [1.24, 0.18, 32.31], [3.49, 7.71, 32.32], [1.24, 6.37, 32.29], [4.44, 0.32, 31.54], [2.0, 7.65, 30.88], [0.3, 7.79, 30.03], [2.98, 0.29, 30.14], [2.79, 6.11, 30.07], [4.46, 6.23, 29.03], [4.49, 0.26, 28.75], [3.74, 7.7, 27.75], [1.09, 6.11, 27.82], [3.67, 4.86, 27.92], [1.94, 7.62, 27.33]], "largest_force_eV_per_A": 0.034}, "notes_on_the_results": {"warnings": ["ScAlO₃'s bare levels, and so the dipole, are those of its partly filled plane, and may be far from a real surface's. So may the line-up, where the crystals hardly bond."]}, "run_times": ["structure search with the learned potential PET-MAD and D3 (170 atoms): 539 s on 16 vCPUs (AMD EPYC).", "r²SCAN+rVV10 potentials and edges of a bulk crystal in our DFT code, 2 runs (10 to 20 atoms): 5 s each on 16 vCPUs (AMD EPYC).", "HSE06 band edges of a bulk crystal in our DFT code, 2 runs (10 to 20 atoms): 7 to 11 s each on 16 vCPUs (AMD EPYC).", "r²SCAN+rVV10 relaxation of a slab in our DFT code, 5 runs (80 to 170 atoms): 78 to 622 s each on 16 vCPUs (Intel Xeon).", "r²SCAN+rVV10 single point of a slab in our DFT code, 5 runs (80 to 170 atoms): 44 to 186 s each on 16 vCPUs (AMD EPYC, Intel Xeon)."]}